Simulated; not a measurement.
{"property": "migration barrier, by several methods", "host": "SiGe", "host_structure": "ordered zinc-blende", "defect": "interstitial Na", "charge": 1, "unpaired_electrons": 0, "definition": "The highest point of the lowest path that was found on which the guest can travel without end in at least one direction, counted from the defect's lowest form (a form is a relaxed local minimum), at a fixed charge and spin. As for diffusion in equilibrium, the path needn't pass through that form, though a guest that starts there has to get out of it first. The guest may take a host atom's site while that atom stays beside it (within 3.3 Å for the lowest form, unless the path has a lower one, and about 4.7 Å on the way, or 0.3 Å more in the larger cell). It leaves out the energy to form the defect, and any trapping at others. That path is r²SCAN's, for travel in all three dimensions. Only this charge was tried. It needn't be the stable one at a given Fermi level.", "in_every_method": "The structures are r²SCAN's, in fixed supercells on the host's r²SCAN lattice, and the other methods' values are at those. A method shares the doubts of those that it builds on. There is no zero-point, thermal or spin–orbit term, and the two functionals have no added dispersion term. The values are for supercells with no spin polarisation, and a state with opposite moments on two parts of the defect can be lower. A charged cell has a uniform background, and no correction, which would nearly cancel in a barrier.", "check_against_measurements": "The measured barriers were of guests and vacancies, mostly in silicon, all under 2.1 eV, and none of a halogen. RPA+ and CCSD(T) came no nearer than r²SCAN. The search can miss a lower form or path, which no later method would mend, and a measured barrier can include trapping or be along a harder direction.", "methods": [{"method": "r²SCAN", "program": "dft", "how": "Plane-wave PAW DFT, on the host's r²SCAN lattice, with the supercell fixed and all atoms free. Forms were relaxed from many starts and joined by climbing-image elastic bands, in r²SCAN at 420 eV, in 64 sites with 2×2×2 k-points. The search then went on from its low forms and hops in 216 sites with one mean-value k-point. In all it took 41 relaxations and 10 bands in r²SCAN. r²SCAN's barrier is from single points on the deciding structures, at 520 eV with 2×2×2 k-points. Those runs were made earlier, and aren't among the times below.", "known_error": "It missed 20 measured barriers in covalent semiconductors by 0.11 eV on average (at worst 0.75 too low).", "barrier_eV": 1.1}, {"method": "HSE06", "program": "dft", "how": "r²SCAN's value, plus the change from r²SCAN to HSE06 in self-consistent single points, in 64 sites at 520 eV with 2×2×2 k-points.", "known_error": "It missed 20 measured barriers in covalent semiconductors by 0.14 eV on average (at worst 0.76 too low).", "barrier_eV": 1.09}, {"method": "RPA+ on r²SCAN's orbitals", "program": "dft", "how": "r²SCAN's value, plus the change from r²SCAN to exact exchange with random-phase correlation and a local short-range correction, evaluated once on r²SCAN's orbitals. That is for the whole cell of 64 sites at 500 eV, without the cores' correlation, at the one k-point (½, ½, 0).", "known_error": "It missed 19 measured barriers in covalent semiconductors by 0.11 eV on average (at worst 0.78 too low). Another k-point moved its change by up to 0.24 eV in a test with a small gap, and by 0.03 or less in four others.", "barrier_eV": 1.1, "each_run_with_its_scf": ["15.6 minutes on 32 vCPUs, with 18 GiB", "15.4 minutes on 32 vCPUs, with 18 GiB"]}, {"method": "RPA+ on HSE06's orbitals", "program": "dft", "how": "HSE06's value, plus the change from HSE06 to exact exchange with random-phase correlation and a local short-range correction, evaluated once on HSE06's orbitals. That is for the whole cell of 64 sites at 500 eV, without the cores' correlation, at the one k-point (½, ½, 0).", "known_error": "It missed 20 measured barriers in covalent semiconductors by 0.11 eV on average (at worst 0.77 too low). Other k-points moved its change by up to 0.05 eV in five hops in Si and Ge.", "barrier_eV": 1.1, "each_run_with_its_scf": ["21.7 minutes on 32 vCPUs, with 24 GiB", "18.3 minutes on 32 vCPUs, with 24 GiB"]}, {"method": "CCSD(T) embedded in RPA+", "program": "dft", "how": "The value in RPA+ on HSE06's orbitals, plus the change when coupled cluster with singles, doubles and perturbative triples replaces it for a region around the defect, in the same cell and at the same k-point. It keeps about 8 to 11 virtual natural orbitals for each occupied one, with an MP2 correction for more. The rest of the crystal stays in RPA+.", "known_error": "It missed 20 measured barriers in covalent semiconductors by 0.11 eV on average (at worst 0.73 too low). A larger region or more virtual orbitals moved it by up to 0.03 eV in five simple closed-shell hops.", "why_null": "It wasn't run, since a region of whole shells, with all the nearest neighbours of the atoms that change, would have over about 48 occupied orbitals, the limit that was set for these machines' memory.", "barrier_eV": null}], "structures": {"about": "r²SCAN's places in the smaller cell, in Å, of the atoms near the change, at the minimum and then at the saddle, where like atoms are paired by nearness. The saddle needn't lie beside the minimum, so the arrows needn't show a single hop, and an atom's periodic image may be nearer to the guest than the place that is shown.", "unit_cell_ang": [[5.545, 0.0, 0.0], [0.0, 5.545, 0.0], [0.0, 0.0, 5.545]], "supercell_ang": [[0.0, 0.0, 11.09], [11.09, 0.0, 0.0], [0.0, 11.09, 0.0]], "atoms": ["Na 0.00 0.00 0.00 → 0.69 -0.69 -0.69", "Ge 1.46 -1.47 1.47 → 1.47 -1.47 1.55", "Si 0.00 -2.82 0.00 → -0.09 -2.93 0.09", "Ge -1.47 -1.46 -1.47 → -1.55 -1.47 -1.47", "Si 2.82 0.00 0.00 → 2.93 0.09 0.09", "Ge 1.47 1.47 -1.47 → 1.47 1.55 -1.47", "Si 0.00 0.01 -2.83 → -0.09 0.09 -2.93", "Ge -1.47 1.47 1.47 → -1.35 1.35 1.35", "Si 0.00 0.00 2.83 → 0.02 -0.02 2.79", "Si -2.83 0.00 0.00 → -2.79 -0.02 -0.02", "Si 0.00 2.83 0.00 → 0.02 2.79 -0.02"]}, "run_times": ["r²SCAN single point, in the DFT code, 2 runs (65 atoms): 19 to 22 s each on 16 vCPUs (AMD EPYC).", "HSE06 single point, in the DFT code, 2 runs (65 atoms): 115 to 123 s each on 16 vCPUs (AMD EPYC).", "RPA+ single point on r²SCAN's orbitals, in the DFT code, 2 runs (65 atoms): 925 to 937 s each on 32 vCPUs (AMD EPYC).", "RPA+ single point on HSE06's orbitals, in the DFT code, 2 runs (65 atoms): 1,098 to 1,303 s each on 32 vCPUs (AMD EPYC)."]}